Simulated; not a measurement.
{"series": "180° walls in a monolayer of NbOBr₂", "what_changes": "the strain along x (with y held)", "about": "These values are gathered from the members' own records, and the series may have further members that aren't given here. A pair of members is compared in the methods that have both. The methods disagree on it if two put it in opposite orders, each by more than any stated margin, and it's otherwise too close to tell if one is within that margin. Signs are counted likewise. A percentage is null where the mean size is within the margin. Agreement between methods doesn't show that they're right.", "quantities": [{"quantity": "the lower wall's energy in the wider stripes, in meV/Å", "methods_and_checks": ["Plane-wave PAW DFT in VASP, for free-standing layers with static nuclei, each in its method's own structure. Each layer's type of structure is assumed, and it may never have been made in that form. These walls weren't checked against measurements."], "members": [{"member": "0% strain", "r²SCAN+rVV10": 0.16, "PBEsol": 0.18}, {"member": "+2% strain", "r²SCAN+rVV10": 0.43, "PBEsol": 0.63, "LDA": 0.33}, {"member": "+4% strain", "r²SCAN+rVV10": 0.73, "PBEsol": 1.15, "LDA": 0.87}], "agreement": {"margin": 0.1, "all methods": {"on_each_member's_sign": {"agree": 3, "disagree": 0}, "on_each_pair's_order": {"agree": 3, "disagree": 0}}, "PBEsol against r²SCAN+rVV10": {"on_each_member's_sign": {"agree": 3, "disagree": 0}, "on_each_pair's_order": {"agree": 3, "disagree": 0}, "mean_difference": 0.213, "mean_absolute_difference_as_percent_of_the_mean_size": 48.5, "mean_absolute_difference_in_changes_between_members_as_percent_of_their_mean_size": 70.2}, "LDA against r²SCAN+rVV10": {"on_each_member's_sign": {"agree": 2, "disagree": 0}, "on_each_pair's_order": {"agree": 1, "disagree": 0}, "mean_difference": 0.02, "mean_absolute_difference_as_percent_of_the_mean_size": 20.7, "mean_absolute_difference_in_changes_between_members_as_percent_of_their_mean_size": 80.0}}}]}